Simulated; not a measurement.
{"material": "Im-3m Na(100) on Fm-3m ScN(100)", "family": "metals on semiconductors and insulators", "design": {"substrate": "ScN", "film": "Na", "fit": 1}, "method": "One abrupt interface between two stoichiometric slabs in vacuum, at 0 K, with the film strained to the substrate. Indices are on the axes of each space group's standard setting. Each crystal was relaxed beforehand in r²SCAN+rVV10 in VASP. The learned potential PET-MAD ranked its faces and endings, and with D3 chose the arrangement, and but for magnetic metals and some other magnets set the film's thinning and inner displacements and each slab's far face, which DFT holds as they are. r²SCAN+rVV10 in our DFT code (PAW, 480 eV, dipole correction) relaxed up to 6 Å on each side of the interface, and the same atoms of each slab alone, for up to three pairs of endings. The values are those of the pair with the highest work of separation less the cost of its two cuts, which is the potential's less what the bare slabs gain in DFT. Band edges are those of the unstrained bulk crystals in HSE06, plus any spin–orbit shift from r²SCAN in VASP, lined up by the atoms' potentials in each slab's middle, and followed to the interface along any field there.", "check_against_measurements": {"summary": "The barriers were compared with published measurements on 249 pairs, whatever face was measured and with a pair's two barriers related by its measured gap, and were 0.45 eV off for electrons and 0.53 for holes (root mean square), with the largest misses on wide gaps. Their differences between two substrates under one metal beat predicting none, though for electrons only narrowly without the gaps of over 5 eV, but those between two metals on one substrate didn't: they were 0.44 eV off against 0.38, though 70% of those measured at 0.2 eV or more had the right sign. The works were compared with those of 62 pairs, mostly from liquid drops on ceramics or glass and then raised by 28% (the median by which the solid metals' calculated surface energies exceed their liquids' measured surface tensions), and were 0.76 J/m² too high on average, most of all on nitrides, SiC and diamond, and their differences were worse than predicting none (1.04 against 0.54 J/m²). The dipole is unchecked. Where two metals' barriers were calculated to differ by 0.65 eV or more, the measured difference was typically a third of that, so a ranking of metals is the calculation's, and may not hold in real contacts. The 25 electron barriers that were calculated at 0.6 eV or less, with 1.5 eV or more for holes, were 0.5 eV too low on average. About a fifth of the library was added after this comparison: most of its magnets, ordered alloys and semimetals, every crystal of over 24 atoms, and those with Pr, Nd or a noble gas. Eleven electron barriers with those metals, seven of them Cr's, were then 0.77 eV off, or 0.43 without Cr on BN, which was 2.2 eV too low. Three more were stopped unfinished.", "properties": {"electron barrier": {"bar": "missed, with an error in a change of substrate of 0.63 eV, against a bar of 0.40 and 1.31 for predicting no change", "least_change_taken_as_resolved": "0.65 eV"}, "hole barrier": {"bar": "missed, with an error in a change of substrate of 0.80 eV, against a bar of 0.40 and 1.71 for predicting no change", "least_change_taken_as_resolved": "0.8 eV"}}, "failed": {"a barrier's change between two metals on one substrate": "an error of 0.44 eV, against a bar of 0.40 and 0.38 for predicting no change", "work of separation": "an error in a change of 1.04 J/m², against a bar of 0.45 and 0.54 for predicting no change"}}, "known_limit": "Against measurements of liquid metals on crystals with a gap, this method's works of separation did worse than predicting no change. They are those of ideal, clean faces, and can be many times the measured ones, above all on diamond, SiC and nitrides. Our DFT code often warns that a k-mesh, which is shifted off Γ, lacks the crystal's symmetry. For 107 bulk crystals with that warning, the HSE06 gaps were within 0.1 eV of VASP's. Its effect on the slabs is untested.", "warnings": ["Nothing tests how far the two crystals would react in time, or whether this interface could be grown. Other faces, endings or oxygen contents can give very different values."], "caution": "Some of these results are doubtful; see the notes after them.", "substrate": {"formula": "ScN", "space_group": "Fm-3m", "lattice_lengths_A": [4.503, 4.503, 4.503], "face": "(100)", "cells_in_the_ending": 1, "outer_planes_before_relaxing": "ScN, ScN at 2.3 Å", "on_the_relaxed_bare_face": "each element's outermost atom lies at a depth of 0.0 Å for N and 0.0 Å for Sc", "hse06_gap_eV": 0.92, "r2scan_rvv10_gap_without_spin_orbit_coupling_eV": 0.32, "spin_orbit_coupling_included": false, "bare_ionisation_energy_eV": 4.22, "bare_electron_affinity_eV": 3.3}, "film": {"formula": "Na", "space_group": "Im-3m", "lattice_lengths_A": [4.183, 4.183, 4.183], "face": "(100)", "cells_in_the_ending": 1, "outer_planes_before_relaxing": "Na, Na at 2.1 Å", "note": "The lattice lengths are the unstrained crystal's, and the bare levels the strained film's.", "bare_work_function_eV": 2.69}, "fit": "5 cells of Na(100) on 9 of ScN(100), with [012] along [011], in 91.3 Å² and 210 atoms; the film is strained by +2.1% and +2.1% in the plane and −2.3% along its normal", "values": {"electron_barrier_eV": -0.18, "hole_barrier_eV": 1.1, "work_of_separation_J_per_m2": 0.44, "shortest_distance_across_A": 2.49, "interface_dipole_eV": -0.43}, "standard_errors": {"electron_barrier_eV": 0.2, "hole_barrier_eV": 0.2, "interface_dipole_eV": 0.2}, "definitions": {"electron_barrier_eV": "The substrate's conduction edge less the Fermi level.", "hole_barrier_eV": "The Fermi level less the substrate's valence edge.", "work_of_separation_J_per_m2": "The energy to part the interface into two relaxed slabs, with the film still strained.", "shortest_distance_across_A": "The shortest distance between an atom of the substrate and one of the film.", "interface_dipole_eV": "How far joining raises the film's levels against the substrate's, from where a common vacuum level puts them.", "standard_errors": "Rough allowances for tied endings, a field in a slab, charge in r²SCAN's bands or a semimetal's gap on the k-mesh. They aren't statistical, and leave out the method's own error."}, "search": ["the learned potential PET-MAD, with D3's dispersion, relaxed 32 placings, and has a work of separation of 0.63 J/m² for this one", "ScN ends, before relaxing and in one cell of its face, in ScN, ScN at 2.3 Å"], "other_endings": [], "bonding": "shortest distance across 2.49 Å (Na–N, the film's atom first); contacts within 1.17 times their covalent radii and 0.7 Å of both atoms' shortest: Na–N 5.5 per nm² at 2.49–2.55 Å, Na–Sc 2.2 per nm² at 3.17–3.22 Å", "structure": {"cell_A": [[9.553, 0.0, 0.0], [0.0, 9.553, 0.0], [0.0, 0.0, 46.08]], "symbols": "Sc N Sc N Sc N Sc N Sc N Sc N Sc N Sc N Sc N Sc N Sc N Sc N Sc N Sc N Sc N Sc N Sc N Sc N Sc N Sc N Sc N Sc N Sc N Sc N Sc N Sc N Sc N Sc N Sc N Sc N Sc N Sc N Sc N Sc N Sc N Sc N Sc N Sc N Sc N Sc N Sc N Sc N Sc N Sc N Sc N Sc N Sc N Sc N Sc N Sc N Sc N Sc N Sc N Sc N Sc N Sc N Sc N Sc N Sc N Sc N Sc N Sc N Sc N Sc N Sc N Sc N Sc N Sc N Sc N Sc N Sc N Sc N Sc N Sc N Sc N Sc N Sc N Sc N Sc N Sc N Sc N Sc N Sc N Sc N Sc N Sc N Sc N Sc N Sc N Sc N Na Na Na Na Na Na Na Na Na Na Na Na Na Na Na Na Na Na Na Na Na Na Na Na Na Na Na Na Na Na", "substrate_atoms": 180, "positions_from_the_learned_potential_A": [[1.59, 1.59, 6.71], [0.0, 9.55, 6.68], [0.0, 0.0, 8.88], [1.59, 1.59, 8.86], [1.59, 1.59, 11.1], [0.0, 0.0, 11.1], [0.0, 0.0, 13.35], [1.59, 1.59, 13.35], [1.59, 1.59, 15.6], [0.0, 0.0, 15.6], [0.0, -0.0, 17.85], [1.59, 1.59, 17.85], [1.59, 1.59, 20.1], [0.0, -0.0, 20.1], [0.0, 0.0, 22.31], [1.59, 1.59, 22.34], [1.59, 1.6, 24.54], [0.0, 0.01, 24.58], [0.01, 9.53, 26.71], [1.6, 1.6, 26.83], [1.59, 4.78, 6.71], [0.0, 3.18, 6.68], [0.0, 3.18, 8.88], [1.59, 4.78, 8.86], [1.59, 4.78, 11.1], [-0.0, 3.18, 11.1], [0.0, 3.18, 13.35], [1.59, 4.78, 13.35], [1.59, 4.78, 15.6], [0.0, 3.18, 15.6], [0.0, 3.18, 17.85], [1.59, 4.78, 17.85], [1.59, 4.78, 20.1], [0.0, 3.18, 20.1], [0.0, 3.18, 22.31], [1.59, 4.78, 22.34], [1.59, 4.78, 24.53], [0.0, 3.18, 24.59], [9.54, 3.2, 26.73], [1.58, 4.79, 26.82], [1.59, 7.96, 6.71], [0.0, 6.37, 6.68], [0.0, 6.37, 8.88], [1.59, 7.96, 8.86], [1.59, 7.96, 11.1], [-0.0, 6.37, 11.1], [0.0, 6.37, 13.35], [1.59, 7.96, 13.35], [1.59, 7.96, 15.6], [0.0, 6.37, 15.6], [0.0, 6.37, 17.85], [1.59, 7.96, 17.85], [1.59, 7.96, 20.1], [0.0, 6.37, 20.1], [0.0, 6.37, 22.31], [1.59, 7.96, 22.33], [1.59, 7.96, 24.53], [0.0, 6.37, 24.56], [9.52, 6.39, 26.68], [1.59, 7.96, 26.75], [4.78, 1.59, 6.71], [3.18, 9.55, 6.68], [3.19, 0.0, 8.88], [4.78, 1.59, 8.86], [4.78, 1.59, 11.1], [3.18, -0.0, 11.1], [3.18, 0.0, 13.35], [4.78, 1.59, 13.35], [4.78, 1.59, 15.6], [3.18, 0.0, 15.6], [3.18, -0.0, 17.85], [4.78, 1.59, 17.85], [4.78, 1.59, 20.1], [3.18, -0.0, 20.1], [3.18, 0.0, 22.31], [4.78, 1.59, 22.33], [4.77, 1.59, 24.53], [3.18, 0.0, 24.57], [3.18, 0.0, 26.69], [4.78, 1.6, 26.74], [4.78, 4.78, 6.71], [3.18, 3.18, 6.68], [3.19, 3.18, 8.88], [4.78, 4.78, 8.86], [4.78, 4.78, 11.1], [3.18, 3.18, 11.1], [3.18, 3.18, 13.35], [4.78, 4.78, 13.35], [4.78, 4.78, 15.6], [3.18, 3.18, 15.6], [3.18, 3.18, 17.85], [4.78, 4.78, 17.85], [4.78, 4.78, 20.1], [3.18, 3.18, 20.1], [3.18, 3.19, 22.31], [4.78, 4.78, 22.34], [4.78, 4.78, 24.53], [3.18, 3.19, 24.58], [3.2, 3.19, 26.69], [4.79, 4.77, 26.82], [4.78, 7.96, 6.71], [3.18, 6.37, 6.68], [3.19, 6.37, 8.88], [4.78, 7.96, 8.86], [4.78, 7.96, 11.1], [3.18, 6.37, 11.1], [3.18, 6.37, 13.35], [4.78, 7.96, 13.35], [4.78, 7.96, 15.6], [3.18, 6.37, 15.6], [3.18, 6.37, 17.85], [4.78, 7.96, 17.85], [4.78, 7.96, 20.1], [3.18, 6.37, 20.1], [3.18, 6.37, 22.3], [4.78, 7.96, 22.34], [4.78, 7.96, 24.52], [3.19, 6.36, 24.58], [3.18, 6.38, 26.69], [4.77, 7.97, 26.82], [7.96, 1.59, 6.71], [6.37, 9.55, 6.68], [6.37, 0.0, 8.88], [7.96, 1.59, 8.86], [7.96, 1.59, 11.1], [6.37, -0.0, 11.1], [6.37, 0.0, 13.35], [7.96, 1.59, 13.35], [7.96, 1.59, 15.6], [6.37, 0.0, 15.6], [6.37, -0.0, 17.85], [7.96, 1.59, 17.85], [7.96, 1.59, 20.1], [6.37, -0.0, 20.1], [6.37, 0.0, 22.31], [7.96, 1.59, 22.34], [7.97, 1.59, 24.53], [6.37, 9.55, 24.57], [6.36, 9.54, 26.68], [7.95, 1.58, 26.82], [7.96, 4.78, 6.71], [6.37, 3.18, 6.68], [6.37, 3.18, 8.88], [7.96, 4.78, 8.86], [7.96, 4.78, 11.1], [6.37, 3.18, 11.1], [6.37, 3.18, 13.35], [7.96, 4.78, 13.35], [7.96, 4.78, 15.6], [6.37, 3.18, 15.6], [6.37, 3.18, 17.85], [7.96, 4.78, 17.85], [7.96, 4.78, 20.1], [6.37, 3.18, 20.1], [6.37, 3.18, 22.31], [7.96, 4.78, 22.33], [7.96, 4.77, 24.53], [6.37, 3.18, 24.57], [6.38, 3.17, 26.68], [7.96, 4.78, 26.74], [7.96, 7.96, 6.71], [6.37, 6.37, 6.68], [6.37, 6.37, 8.88], [7.96, 7.96, 8.86], [7.96, 7.96, 11.1], [6.37, 6.37, 11.1], [6.37, 6.37, 13.35], [7.96, 7.96, 13.35], [7.96, 7.96, 15.6], [6.37, 6.37, 15.6], [6.37, 6.37, 17.85], [7.96, 7.96, 17.85], [7.96, 7.96, 20.1], [6.37, 6.37, 20.1], [6.37, 6.37, 22.31], [7.96, 7.96, 22.33], [7.96, 7.97, 24.52], [6.36, 6.37, 24.57], [6.39, 6.37, 26.71], [7.96, 7.97, 26.74], [3.22, 5.15, 39.4], [4.17, 8.01, 37.36], [3.23, 5.16, 35.33], [4.31, 8.07, 33.23], [3.22, 5.13, 31.83], [4.52, 8.06, 29.32], [5.13, 1.33, 39.4], [6.08, 4.19, 37.36], [5.14, 1.34, 35.33], [6.15, 4.28, 33.33], [5.03, 1.46, 31.42], [5.17, 4.46, 29.28], [8.95, 3.24, 39.4], [0.35, 6.1, 37.36], [8.96, 3.25, 35.33], [0.31, 6.16, 33.41], [8.89, 3.44, 31.41], [1.33, 5.28, 29.25], [1.3, 8.97, 39.4], [2.26, 2.28, 37.36], [1.32, 8.98, 35.33], [2.13, 2.13, 33.25], [1.28, 8.64, 31.11], [1.95, 1.8, 29.31], [7.04, 7.06, 39.4], [7.99, 0.37, 37.36], [7.05, 7.07, 35.33], [8.01, 0.36, 33.18], [7.45, 7.0, 30.91], [7.82, 1.14, 29.28]], "relaxed_positions_A": [[1.59, 1.59, 6.71], [0.0, 9.55, 6.68], [0.0, 0.0, 8.88], [1.59, 1.59, 8.86], [1.59, 1.59, 11.1], [0.0, 0.0, 11.1], [0.0, 0.0, 13.35], [1.59, 1.59, 13.35], [1.59, 1.59, 15.6], [0.0, 0.0, 15.6], [0.0, 0.0, 17.85], [1.59, 1.59, 17.85], [1.59, 1.59, 20.1], [0.0, 0.0, 20.1], [0.0, -0.0, 22.32], [1.59, 1.59, 22.36], [1.59, 1.6, 24.57], [0.0, 0.01, 24.61], [0.01, 9.52, 26.76], [1.61, 1.59, 26.87], [1.59, 4.78, 6.71], [0.0, 3.18, 6.68], [0.0, 3.18, 8.88], [1.59, 4.78, 8.86], [1.59, 4.78, 11.1], [0.0, 3.18, 11.1], [0.0, 3.18, 13.35], [1.59, 4.78, 13.35], [1.59, 4.78, 15.6], [0.0, 3.18, 15.6], [0.0, 3.18, 17.85], [1.59, 4.78, 17.85], [1.59, 4.78, 20.1], [0.0, 3.18, 20.1], [0.0, 3.19, 22.32], [1.59, 4.78, 22.36], [1.59, 4.78, 24.57], [0.0, 3.18, 24.62], [9.54, 3.2, 26.78], [1.58, 4.79, 26.86], [1.59, 7.96, 6.71], [0.0, 6.37, 6.68], [0.0, 6.37, 8.88], [1.59, 7.96, 8.86], [1.59, 7.96, 11.1], [0.0, 6.37, 11.1], [0.0, 6.37, 13.35], [1.59, 7.96, 13.35], [1.59, 7.96, 15.6], [0.0, 6.37, 15.6], [0.0, 6.37, 17.85], [1.59, 7.96, 17.85], [1.59, 7.96, 20.1], [0.0, 6.37, 20.1], [-0.0, 6.37, 22.32], [1.59, 7.96, 22.35], [1.59, 7.96, 24.56], [0.0, 6.37, 24.59], [9.53, 6.39, 26.72], [1.59, 7.96, 26.77], [4.78, 1.59, 6.71], [3.18, 9.55, 6.68], [3.19, 0.0, 8.88], [4.78, 1.59, 8.86], [4.78, 1.59, 11.1], [3.18, 0.0, 11.1], [3.18, 0.0, 13.35], [4.78, 1.59, 13.35], [4.78, 1.59, 15.6], [3.18, 0.0, 15.6], [3.18, 0.0, 17.85], [4.78, 1.59, 17.85], [4.78, 1.59, 20.1], [3.18, 0.0, 20.1], [3.18, 0.0, 22.32], [4.78, 1.59, 22.35], [4.78, 1.59, 24.56], [3.18, 0.0, 24.6], [3.18, 0.01, 26.73], [4.78, 1.59, 26.77], [4.78, 4.78, 6.71], [3.18, 3.18, 6.68], [3.19, 3.18, 8.88], [4.78, 4.78, 8.86], [4.78, 4.78, 11.1], [3.18, 3.18, 11.1], [3.18, 3.18, 13.35], [4.78, 4.78, 13.35], [4.78, 4.78, 15.6], [3.18, 3.18, 15.6], [3.18, 3.18, 17.85], [4.78, 4.78, 17.85], [4.78, 4.78, 20.1], [3.18, 3.18, 20.1], [3.18, 3.18, 22.33], [4.78, 4.78, 22.36], [4.78, 4.78, 24.57], [3.18, 3.19, 24.61], [3.21, 3.18, 26.75], [4.8, 4.76, 26.86], [4.78, 7.96, 6.71], [3.18, 6.37, 6.68], [3.19, 6.37, 8.88], [4.78, 7.96, 8.86], [4.78, 7.96, 11.1], [3.18, 6.37, 11.1], [3.18, 6.37, 13.35], [4.78, 7.96, 13.35], [4.78, 7.96, 15.6], [3.18, 6.37, 15.6], [3.18, 6.37, 17.85], [4.78, 7.96, 17.85], [4.78, 7.96, 20.1], [3.18, 6.37, 20.1], [3.18, 6.37, 22.32], [4.78, 7.96, 22.36], [4.78, 7.96, 24.56], [3.19, 6.36, 24.62], [3.17, 6.38, 26.75], [4.77, 7.97, 26.86], [7.96, 1.59, 6.71], [6.37, 9.55, 6.68], [6.37, 0.0, 8.88], [7.96, 1.59, 8.86], [7.96, 1.59, 11.1], [6.37, 0.0, 11.1], [6.37, 0.0, 13.35], [7.96, 1.59, 13.35], [7.96, 1.59, 15.6], [6.37, 0.0, 15.6], [6.37, 0.0, 17.85], [7.96, 1.59, 17.85], [7.96, 1.59, 20.1], [6.37, 0.0, 20.1], [6.37, 0.0, 22.32], [7.96, 1.59, 22.36], [7.97, 1.59, 24.56], [6.37, 9.55, 24.6], [6.36, 9.54, 26.74], [7.96, 1.58, 26.87], [7.96, 4.78, 6.71], [6.37, 3.18, 6.68], [6.37, 3.18, 8.88], [7.96, 4.78, 8.86], [7.96, 4.78, 11.1], [6.37, 3.18, 11.1], [6.37, 3.18, 13.35], [7.96, 4.78, 13.35], [7.96, 4.78, 15.6], [6.37, 3.18, 15.6], [6.37, 3.18, 17.85], [7.96, 4.78, 17.85], [7.96, 4.78, 20.1], [6.37, 3.18, 20.1], [6.37, 3.18, 22.32], [7.96, 4.78, 22.35], [7.96, 4.77, 24.56], [6.37, 3.18, 24.6], [6.38, 3.17, 26.73], [7.96, 4.78, 26.77], [7.96, 7.96, 6.71], [6.37, 6.37, 6.68], [6.37, 6.37, 8.88], [7.96, 7.96, 8.86], [7.96, 7.96, 11.1], [6.37, 6.37, 11.1], [6.37, 6.37, 13.35], [7.96, 7.96, 13.35], [7.96, 7.96, 15.6], [6.37, 6.37, 15.6], [6.37, 6.37, 17.85], [7.96, 7.96, 17.85], [7.96, 7.96, 20.1], [6.37, 6.37, 20.1], [6.37, 6.37, 22.32], [7.96, 7.96, 22.35], [7.96, 7.96, 24.56], [6.36, 6.37, 24.61], [6.39, 6.37, 26.76], [7.96, 7.96, 26.77], [3.21, 5.15, 39.67], [4.16, 8.01, 37.63], [3.22, 5.16, 35.6], [4.34, 8.08, 33.39], [3.17, 5.12, 32.0], [4.54, 8.07, 29.39], [5.12, 1.33, 39.67], [6.07, 4.19, 37.63], [5.13, 1.34, 35.6], [6.14, 4.3, 33.55], [5.01, 1.52, 31.49], [5.11, 4.52, 29.36], [8.94, 3.24, 39.67], [0.34, 6.1, 37.63], [8.95, 3.25, 35.6], [0.29, 6.14, 33.71], [8.87, 3.51, 31.58], [1.35, 5.19, 29.31], [1.3, 8.97, 39.67], [2.25, 2.28, 37.63], [1.31, 8.98, 35.6], [2.11, 2.1, 33.43], [1.3, 8.51, 31.31], [1.89, 1.72, 29.4], [7.03, 7.06, 39.67], [7.99, 0.37, 37.63], [7.04, 7.07, 35.6], [8.01, 0.37, 33.34], [7.46, 7.03, 31.05], [7.85, 1.24, 29.36]], "largest_force_eV_per_A": 0.036}, "notes_on_the_results": {"warnings": ["The Fermi level has reached r²SCAN's own conduction band, whose carriers hold it back, so the barriers are less sure. The edges are read just behind the relaxed atoms.", "A negative barrier's size isn't reliable, since the edges were corrected after the charge had settled, and the k-mesh misses the band's extremum. It means that there is little or no barrier, and that the other is about the gap.", "The joined cell has rearranged, moving an atom of Na in Na by 1.4 Å, and another search could end elsewhere."]}, "run_times": ["structure search with the learned potential PET-MAD and D3 (210 atoms): 191 s on 16 vCPUs (Intel Xeon).", "r²SCAN+rVV10 potentials and edges of a bulk crystal in our DFT code (2 atoms): 3 s on 16 vCPUs (AMD EPYC).", "HSE06 band edges of a bulk crystal in our DFT code (2 atoms): 4 s on 16 vCPUs (AMD EPYC).", "r²SCAN+rVV10 relaxation of a slab in our DFT code, 3 runs (30 to 210 atoms): 26 to 609 s each on 16 vCPUs (Intel Xeon).", "r²SCAN+rVV10 single point of a slab in our DFT code (210 atoms): 469 s on 60 vCPUs (Intel Xeon).", "r²SCAN+rVV10 single point of a slab in our DFT code, 2 runs (30 to 180 atoms): 35 to 191 s each on 16 vCPUs (Intel Xeon)."]}